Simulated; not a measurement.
{"series": "Sn clusters on bare α-Al₂O₃(0001)", "what_changes": "the number of atoms", "about": "These values are gathered from the members' own records, and the series may have further members that aren't given here. A pair of members is compared in the methods that have both. The methods disagree on it if two put it in opposite orders, each by more than any stated margin, and it's otherwise too close to tell if one is within that margin. Signs are counted likewise. A percentage is null where the mean size is within the margin. Agreement between methods doesn't show that they're right.", "quantities": [{"quantity": "binding of the last atom, against a lone adatom, in eV", "methods_and_checks": ["Slab DFT in our DFT code, on the lowest flat and heaped clusters that a search with learned potentials and DFT found. Each semilocal method relaxed those, and any hybrid's or VASP's values are single points. A positive binding is a gain. One that breaks or much stretches a bond of the slab counts as reacted, and is used only where no other was found, or where most clusters react. A cluster is heaped if an atom sits on top of others, or stands over 1.2 Å above one and clearly further from the slab, so an upright one counts. Any other is called flat, and can be tilted, puckered or even three-dimensional. Either may be a saddle. This method missed our own marks against measurements. In r²SCAN+rVV10, dimers' binding on metals had a median error of 47% (0.09 eV; always guessing the measured median gives 34%), too strong in 6 of 14, with the right sign in 10 of 11 changes over 0.1 eV. Lone atoms' binding, nearly all on metals, had a median error of 26% (0.53 eV; always guessing the measured median gives 15%), too strong in 21 of 26, with the right sign in 48 of 62 changes over 0.1 eV. Whether the flat cluster of six is the lower gave the observed wetting in 50 of 59 pairs, and wrongly said 'wets' in 9 and 'does not wet' in 0, while guessing that metals alone are wetted gets 50. No nitride, silica or passivated face was among these. The search can miss a form's lowest cluster, and the slab, its mesh or a sheet's cell can be too small. A search of twice the effort from another seed, on 25 random pairs whose surface mostly stays intact, ended over 0.1 eV lower for 8 of 129 structures and as much higher for 1 (by at most 1.2 eV, or 11% of that one's binding against free atoms). It found 6 forms that the first hadn't, and missed 3. With a denser mesh (and a metal one layer thicker) or a wider sheet, the binding per atom of 12 clusters of four against free atoms moved by at most 0.09 eV (2%). Heaped less flat moved by at most 0.11 eV (10% of its mean size), but for one case whose new search missed the lowest heap, by 2.0 eV."], "members": [{"member": "2 atoms", "note": "Its own record lists doubts.", "r²SCAN+rVV10": 1.1, "PBEsol": 1.1, "rev-vdW-DF2": 0.97, "HSE06+D3(BJ)": 1.12}, {"member": "3 atoms", "note": "Its own record lists doubts.", "r²SCAN+rVV10": 1.81, "PBEsol": 1.82, "rev-vdW-DF2": 1.64}, {"member": "4 atoms", "note": "Its flat form's atoms differ in height by 1.4 Å, so that form isn't a level layer. Its own record lists doubts.", "r²SCAN+rVV10": 1.43, "PBEsol": 1.51, "rev-vdW-DF2": 1.2}, {"member": "5 atoms", "note": "Its flat form's atoms differ in height by 1.9 Å, so that form isn't a level layer. Its own record lists doubts.", "r²SCAN+rVV10": 1.15, "PBEsol": 1.24, "rev-vdW-DF2": 1.05}, {"member": "6 atoms", "note": "Its flat form's atoms differ in height by 1.4 Å, so that form isn't a level layer. Its own record lists doubts.", "r²SCAN+rVV10": 1.7, "PBEsol": 1.75, "rev-vdW-DF2": 1.43}], "agreement": {"margin": 0.05, "all methods": {"on_each_member's_sign": {"agree": 5, "disagree": 0}, "on_each_pair's_order": {"agree": 9, "disagree": 0, "too_close_to_tell": 1}}, "PBEsol against r²SCAN+rVV10": {"on_each_member's_sign": {"agree": 5, "disagree": 0}, "on_each_pair's_order": {"agree": 9, "disagree": 0, "too_close_to_tell": 1}, "mean_difference": 0.046, "mean_absolute_difference_as_percent_of_the_mean_size": 3.2, "mean_absolute_difference_in_changes_between_members_as_percent_of_their_mean_size": 12.7}, "rev-vdW-DF2 against r²SCAN+rVV10": {"on_each_member's_sign": {"agree": 5, "disagree": 0}, "on_each_pair's_order": {"agree": 9, "disagree": 0, "too_close_to_tell": 1}, "mean_difference": -0.18, "mean_absolute_difference_as_percent_of_the_mean_size": 12.5, "mean_absolute_difference_in_changes_between_members_as_percent_of_their_mean_size": 22.3}}}, {"quantity": "heaped less flat, for the whole cluster (positive if flat is lower), in eV", "methods_and_checks": ["Slab DFT in our DFT code, on the lowest flat and heaped clusters that a search with learned potentials and DFT found. Each semilocal method relaxed those, and any hybrid's or VASP's values are single points. A positive binding is a gain. One that breaks or much stretches a bond of the slab counts as reacted, and is used only where no other was found, or where most clusters react. A cluster is heaped if an atom sits on top of others, or stands over 1.2 Å above one and clearly further from the slab, so an upright one counts. Any other is called flat, and can be tilted, puckered or even three-dimensional. Either may be a saddle. This method missed our own marks against measurements. In r²SCAN+rVV10, dimers' binding on metals had a median error of 47% (0.09 eV; always guessing the measured median gives 34%), too strong in 6 of 14, with the right sign in 10 of 11 changes over 0.1 eV. Lone atoms' binding, nearly all on metals, had a median error of 26% (0.53 eV; always guessing the measured median gives 15%), too strong in 21 of 26, with the right sign in 48 of 62 changes over 0.1 eV. Whether the flat cluster of six is the lower gave the observed wetting in 50 of 59 pairs, and wrongly said 'wets' in 9 and 'does not wet' in 0, while guessing that metals alone are wetted gets 50. No nitride, silica or passivated face was among these. The search can miss a form's lowest cluster, and the slab, its mesh or a sheet's cell can be too small. A search of twice the effort from another seed, on 25 random pairs whose surface mostly stays intact, ended over 0.1 eV lower for 8 of 129 structures and as much higher for 1 (by at most 1.2 eV, or 11% of that one's binding against free atoms). It found 6 forms that the first hadn't, and missed 3. With a denser mesh (and a metal one layer thicker) or a wider sheet, the binding per atom of 12 clusters of four against free atoms moved by at most 0.09 eV (2%). Heaped less flat moved by at most 0.11 eV (10% of its mean size), but for one case whose new search missed the lowest heap, by 2.0 eV."], "members": [{"member": "3 atoms", "note": "Its own record lists doubts.", "r²SCAN+rVV10": 1.2, "PBEsol": 1.1, "rev-vdW-DF2": 1.16}, {"member": "4 atoms", "note": "Its flat form's atoms differ in height by 1.4 Å, so that form isn't a level layer. Its own record lists doubts.", "r²SCAN+rVV10": 0.53, "PBEsol": 0.55, "rev-vdW-DF2": 0.49, "HSE06+D3(BJ)": 0.53}, {"member": "5 atoms", "note": "Its flat form's atoms differ in height by 1.9 Å, so that form isn't a level layer. Its own record lists doubts.", "r²SCAN+rVV10": 0.06, "PBEsol": 0.06, "rev-vdW-DF2": 0.09}, {"member": "6 atoms", "note": "Its flat form's atoms differ in height by 1.4 Å, so that form isn't a level layer. Its own record lists doubts.", "r²SCAN+rVV10": -0.44, "PBEsol": -0.71, "rev-vdW-DF2": -0.31, "HSE06+D3(BJ)": -0.31}], "agreement": {"margin": 0.05, "all methods": {"on_each_member's_sign": {"agree": 4, "disagree": 0}, "on_each_pair's_order": {"agree": 6, "disagree": 0}}, "PBEsol against r²SCAN+rVV10": {"on_each_member's_sign": {"agree": 4, "disagree": 0}, "on_each_pair's_order": {"agree": 6, "disagree": 0}, "mean_difference": -0.0875, "mean_absolute_difference_as_percent_of_the_mean_size": 17.5, "mean_absolute_difference_in_changes_between_members_as_percent_of_their_mean_size": 18.0}, "rev-vdW-DF2 against r²SCAN+rVV10": {"on_each_member's_sign": {"agree": 4, "disagree": 0}, "on_each_pair's_order": {"agree": 6, "disagree": 0}, "mean_difference": 0.02, "mean_absolute_difference_as_percent_of_the_mean_size": 10.8, "mean_absolute_difference_in_changes_between_members_as_percent_of_their_mean_size": 10.8}, "HSE06+D3(BJ) against r²SCAN+rVV10": {"on_each_member's_sign": {"agree": 2, "disagree": 0}, "on_each_pair's_order": {"agree": 1, "disagree": 0}, "mean_difference": 0.065, "mean_absolute_difference_as_percent_of_the_mean_size": 13.4, "mean_absolute_difference_in_changes_between_members_as_percent_of_their_mean_size": 13.4}}}]}